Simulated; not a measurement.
{"formula": "Sr4Hf3IrO12", "space_group": "P-1", "property": "a calculation that gave no result", "of": {"calculation": "a Mössbauer calculation", "settings": {"element": "Ir"}}, "method": {"name": "a Mössbauer calculation, for the crystal as relaxed in r²SCAN", "program": "dft"}, "notes": ["The remaining notes are on the crystal's structure and ground state.", "Without a U, r²SCAN can turn an insulating oxide or halide with moments into a metal.", "The magnetic orders were compared without spin–orbit coupling, which is strong on Ir, and can change which is lowest.", "r²SCAN can give a metal moments that are too large, or that the real one lacks, and can choose the wrong order."], "caution": "The crystal's structure or ground state is in some doubt; see the notes after the results.", "structure": {"cell": {"a": 5.724, "b": 5.728, "c": 8.111, "alpha": 89.91, "beta": 90.11, "gamma": 90.4}, "sites": [["Sr", "2i", 0.0231, 0.5016, 0.2571], ["Sr", "2i", 0.4819, 0.0042, 0.7439], ["Hf", "1a", 0, 0, 0], ["Hf", "1b", 0, 0, 0.5], ["Hf", "1e", 0.5, 0.5, 0], ["Ir", "1h", 0.5, 0.5, 0.5], ["O", "2i", 0.0055, 0.9402, 0.7496], ["O", "2i", 0.2062, 0.2945, 0.9677], ["O", "2i", 0.2387, 0.2722, 0.531], ["O", "2i", 0.2681, 0.7661, 0.4714], ["O", "2i", 0.2946, 0.7943, 0.028], ["O", "2i", 0.4876, 0.4422, 0.2545]], "relaxed_in": "r²SCAN", "starting_structure": "a guess, made by putting other elements into another crystal's structure, and relaxing or resizing it with learned potentials"}, "ground_state": {"method": "r²SCAN", "program": "dft", "energy_above_hull_meV_per_atom": 10, "magnetic_order": "ferromagnetic", "kind_of_order_is_decided_in_this_method": false}, "notes_on_the_results": {"notes": ["It was stopped before it finished.", "The remaining notes are on the crystal's structure and ground state.", "The magnetic order is undecided, since the lowest states are too close to rank with confidence.", "Spin–orbit coupling takes the ground state's density of states at the Fermi level from 0.09 to 0.11 per eV per atom.", "Spin–orbit coupling takes the ground state's largest spin moment from 0.47 to 0.27 μB."]}, "run_times": {"this_calculation": ["r²SCAN single point with electric field gradients, with its SCF unconverged, 2 runs (20 atoms, 720 k-points, spin-polarised, 800 eV cutoff): 28 to 50 min each on 32 vCPUs (AMD EPYC).", "r²SCAN single point with electric field gradients (20 atoms, 350 k-points, spin-polarised, 800 eV cutoff): 7.5 min on 16 vCPUs (AMD EPYC).", "r²SCAN single point with electric field gradients, out of memory (20 atoms, 720 k-points, spin-polarised, 800 eV cutoff): 3 s on 32 vCPUs (AMD EPYC).", "Together these used 43 vCPU-hours."]}}